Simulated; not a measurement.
{"property": "how strain changes a point defect's energies", "host": "zinc-blende ZnS", "formula": "ZnS", "defect": "Ag on a site of Zn paired with a vacancy of Zn", "symbol": "Ag_Zn–v_Zn", "method": "Plane-wave PAW DFT, in a supercell of 256 sites with one k-point away from Γ, Gaussian smearing of 0.01 eV and no symmetry, at 0 K and without vibrations, dispersion or spin–orbit coupling. Each charge starts from its own lowest site, structure and spin, which a search of many sites, rebonded shapes and random moves had found in r²SCAN and HSE06, without strain and with an older build. Other low shapes or spins were tried again here, and any that came lower was taken. HSE06 relaxed the atoms to 0.005 eV/Å without strain, and to 0.01 at each strain of the series. DD-r²SCAN, r²SCAN and HSEsol each moved the atoms again, without strain. Each method has its own lattice and elastic constants, and its cutoff's middle is 390 eV in HSE06, 450 eV in DD-r²SCAN, 450 eV in r²SCAN and 570 eV in HSEsol. DD-r²SCAN is a dielectric-dependent global hybrid on r²SCAN, whose 18.4% of exact exchange is the inverse of r²SCAN's optical permittivity. G₀W₀ gives only the slope of the host's gap, on r²SCAN's orbitals and lattice and among 6×6×6 k-points. Each relaxed cell was searched for lower electronic states, with an open shell's net spin held. A strained one starts from the unstrained structure and magnetic order, so another form may come lower under strain. Dipoles come from the stress less the perfect supercell's, averaged over the defect's own symmetry. Charged formation energies have Kumagai and Oba's correction, with r²SCAN's static permittivity and its slope in the strain. Their dipoles take the band edge's own slope, in place of the program's estimated offset.", "known_error": "Against measurements, and as a share of their mean size, HSE06 missed the volumes of 12 dopants in Si, Ge, GaAs and diamond by 20% on average, the pressure shifts of 16 levels in Si, Ge, GaAs and InP by 19%, and the traceless dipoles of 6 defects in Si and diamond by 26%, with every clear sign right. Most of those levels' shifts are largely the band's own. No other host was checked, and so no oxide or nitride.", "definitions": "Strain and stress are positive in tension. The conventional cell's a lies along x and its b in the plane of x and y, and tensors are listed as xx, yy, zz, yz, xz and xy. The elastic dipole is minus the formation energy's slope in the strain, with the atoms' chemical potentials fixed. The relaxation volume is that energy's slope in the pressure, where 1 Å³ is 6.24 meV/GPa. It's the crystal's change of volume at a fixed number of sites. An atom's listed neighbours are only its nearest, and may leave out bonds that are over about a tenth longer. So these volumes and the series leave out the new site that a vacancy's atom may take elsewhere, which its formation volume and enthalpy would include. A charged defect's values depend on where its electrons go, and have the Fermi level tied to the valence band's top unless they name the conduction band. Where a strain splits either edge, dipoles and slopes take its mean, while the series takes the highest valence state and the lowest conduction one. Under biaxial strain the crystal is a film on the named plane with a free face, and under uniaxial stress a bar along the named direction with free sides, both by linear elasticity. Slopes are for the printed orientation under each equivalent plane or direction. The series takes at each sign the one that lowers the energy most, as if the defect could turn. Each charge is oriented and turned by itself, so the difference of two charges' printed slopes needn't be a level's.", "notes": ["At the charge -3: In the search this pair lay above its separated parts at every Fermi level, so it isn't bound, and would last only while they can't move.", "By the search it can also take the charge 0 and +1, at which it wasn't strained.", "r²SCAN has no value for the charge -1, since an atom moved 0.53 Å from HSE06's structure.", "At a biaxial strain of -2% in HSE06, the charge -1 may have changed its form, as an atom moved 0.46 Å.", "In HSE06 the correction for the charge's images gives +5 Å³ of the relaxation volume of the charge -3, which is less sure for that."], "host_crystal": {"space_group": "F-43m", "a_b_c_Å": {"HSE06": [5.425, 5.425, 5.425], "DD-r²SCAN": [5.393, 5.393, 5.393], "r²SCAN": [5.39, 5.39, 5.39], "HSEsol": [5.365, 5.365, 5.365]}, "volume_per_atom_Å3": {"HSE06": 19.96, "DD-r²SCAN": 19.61, "r²SCAN": 19.58, "HSEsol": 19.3}, "bulk_modulus_GPa": {"HSE06": 75, "DD-r²SCAN": 80, "r²SCAN": 79, "HSEsol": 82}, "elastic_constants_in_HSE06_GPa": {"C11": 103, "C12": 61, "C44": 48}, "band_gap_eV": {"HSE06": 3.28, "DD-r²SCAN": 3.93, "r²SCAN": 2.71, "HSEsol": 3.29}, "gap_under_pressure_meV_per_GPa": {"HSE06": 63.2, "DD-r²SCAN": 61.6, "r²SCAN": 58.5, "HSEsol": 58.4, "G₀W₀": 63.8}, "dipole_to_add_per_unit_charge_for_the_conduction_band_in_HSE06_eV": [4.7, 4.7, 4.7, 0.0, 0.0, 0.0]}, "states": [{"charge": -1, "net_spin_μB": 0, "structure_in_HSE06": {"point_group_within_0.04_Å": "m", "in_words": "One Ag has 3 S at 2.45 to 2.47 Å, and lies 0.24 Å from a site of Zn, which in the perfect crystal has 4 neighbours at a mean 2.35 Å. A site of Zn, which in the perfect crystal has 4 neighbours at a mean 2.35 Å, is empty, with 2 S at 1.84 to 1.87 Å and 2 S at 2.31 Å from its middle. The host's other largest moves are S by 0.88 Å, S by 0.87 Å and Zn by 0.49 Å.", "nearest_atoms_Å": ["Ag 1.41 -0.10 1.41", "S -0.67 1.61 -0.67", "S -2.16 1.63 -2.16", "S -2.73 -1.26 -0.09", "S -0.09 -1.26 -2.73", "S 2.74 -1.37 -0.20", "S -0.20 -1.37 2.74", "S 2.70 1.55 2.70", "Zn -4.37 -0.25 -4.37"]}, "Bader_charges_and_volumes_in_HSE06": "Ag +0.38 e and 23.9 Å³; the perfect host's S -0.98 e and 26.7 Å³; the perfect host's Zn +0.98 e and 13.2 Å³", "elastic_dipole_eV": {"HSE06": [0.7, 5.4, 0.7, 1.2, -4.0, 1.2], "DD-r²SCAN": [-0.7, 4.3, -0.7, 1.3, -4.6, 1.3], "HSEsol": [-0.8, 3.8, -0.8, 1.3, -4.1, 1.3]}, "relaxation_volume_Å3": {"HSE06": 4.9, "DD-r²SCAN": 1.9, "HSEsol": 1.4}, "relaxation_volume_with_the_Fermi_level_at_the_conduction_band_Å3": {"HSE06": -5.2, "DD-r²SCAN": -8.0, "HSEsol": -7.9}, "slopes_of_the_formation_energy": {"meV_per_%_of_biaxial_strain": {"(0 0 1), (1 0 0)": {"HSE06": -52, "DD-r²SCAN": -44, "HSEsol": -39}, "(0 1 0)": {"HSE06": 49, "DD-r²SCAN": 65, "HSEsol": 62}}, "meV_per_%_of_strain_under_uniaxial_stress": {"[1 1 0], [0 1 1]": {"HSE06": -38, "DD-r²SCAN": -35, "HSEsol": -33}, "[1 -1 0], [1 0 -1], [0 1 -1]": {"HSE06": -15, "DD-r²SCAN": -10, "HSEsol": -8}, "[1 0 1]": {"HSE06": 64, "DD-r²SCAN": 78, "HSEsol": 72}}}}, {"charge": -2, "net_spin_μB": 1, "structure_in_HSE06": {"point_group_within_0.04_Å": "m", "in_words": "One Ag has 4 S at 2.44 to 2.51 Å, and lies on a site of Zn, which in the perfect crystal has 4 neighbours at a mean 2.35 Å. A site of Zn, which in the perfect crystal has 4 neighbours at a mean 2.35 Å, is empty, with 4 S at 2.25 to 2.35 Å from its middle. The largest moments, in μB, are 0.55 on S and 0.17 on Ag.", "nearest_atoms_Å": ["Ag 1.35 -0.01 1.35", "S -2.63 1.34 -2.63", "S -2.66 -1.32 -0.02", "S -0.02 -1.32 -2.66", "S -0.04 1.45 -0.04", "S 2.76 1.46 2.76", "S 2.80 -1.46 -0.10", "S -0.10 -1.46 2.80"]}, "Bader_charges_and_volumes_in_HSE06": "Ag +0.45 e and 20.9 Å³", "elastic_dipole_eV": {"HSE06": [-0.4, 1.2, -0.4, -0.2, -2.2, -0.2], "DD-r²SCAN": [-0.9, 0.7, -0.9, -0.2, -2.3, -0.2], "r²SCAN": [-1.7, 0.2, -1.7, -0.2, -2.4, -0.2], "HSEsol": [-2.1, -0.3, -2.1, -0.2, -2.4, -0.2]}, "relaxation_volume_Å3": {"HSE06": 0.3, "DD-r²SCAN": -0.7, "r²SCAN": -2.1, "HSEsol": -2.9}, "relaxation_volume_with_the_Fermi_level_at_the_conduction_band_Å3": {"HSE06": -20.0, "DD-r²SCAN": -20.5, "r²SCAN": -20.9, "HSEsol": -21.6}, "slopes_of_the_formation_energy": {"meV_per_%_of_biaxial_strain": {"(0 0 1), (1 0 0)": {"HSE06": -13, "DD-r²SCAN": -9, "r²SCAN": -6, "HSEsol": -1}, "(0 1 0)": {"HSE06": 22, "DD-r²SCAN": 27, "r²SCAN": 36, "HSEsol": 38}}, "meV_per_%_of_strain_under_uniaxial_stress": {"[1 1 0], [0 1 1]": {"HSE06": -5, "DD-r²SCAN": -2, "r²SCAN": -1, "HSEsol": 1}, "[1 -1 0], [0 1 -1]": {"HSE06": -8, "DD-r²SCAN": -7, "r²SCAN": -5, "HSEsol": -2}, "[1 0 -1]": {"HSE06": -10, "DD-r²SCAN": -8, "r²SCAN": -5, "HSEsol": -4}, "[1 0 1]": {"HSE06": 32, "DD-r²SCAN": 36, "r²SCAN": 42, "HSEsol": 43}}}}, {"charge": -3, "net_spin_μB": 0, "structure_in_HSE06": {"point_group_within_0.04_Å": "m", "in_words": "One Ag has 4 S at 2.44 to 2.55 Å, and lies 0.18 Å from a site of Zn, which in the perfect crystal has 4 neighbours at a mean 2.35 Å. A site of Zn, which in the perfect crystal has 4 neighbours at a mean 2.35 Å, is empty, with 1 S at 2.13 Å and 3 S at 2.30 to 2.32 Å from its middle. The host's other largest moves are S by 0.31 Å.", "nearest_atoms_Å": ["Ag 1.30 -0.04 -1.30", "S -0.16 -1.35 0.16", "S -2.62 1.38 -0.03", "S 0.03 1.38 2.62", "S -2.64 -1.28 2.64", "S 2.84 1.49 0.02", "S -0.02 1.49 -2.84", "S 2.84 -1.38 -2.84"]}, "Bader_charges_and_volumes_in_HSE06": "Ag +0.37 e and 21.5 Å³", "elastic_dipole_eV": {"HSE06": [0.8, 1.3, 0.8, -0.3, 0.2, 0.3], "DD-r²SCAN": [0.2, 0.7, 0.2, -0.3, 0.1, 0.3], "r²SCAN": [-0.4, 0.1, -0.4, -0.3, 0.0, 0.3], "HSEsol": [-1.0, -0.5, -1.0, -0.2, 0.1, 0.2]}, "relaxation_volume_Å3": {"HSE06": 2.0, "DD-r²SCAN": 0.7, "r²SCAN": -0.5, "HSEsol": -1.6}, "relaxation_volume_with_the_Fermi_level_at_the_conduction_band_Å3": {"HSE06": -28.3, "DD-r²SCAN": -28.9, "r²SCAN": -28.6, "HSEsol": -29.6}, "slopes_of_the_formation_energy": {"meV_per_%_of_biaxial_strain": {"(0 0 1), (1 0 0)": {"HSE06": -12, "DD-r²SCAN": -6, "r²SCAN": -1, "HSEsol": 3}, "(0 1 0)": {"HSE06": 0, "DD-r²SCAN": 4, "r²SCAN": 9, "HSEsol": 13}}, "meV_per_%_of_strain_under_uniaxial_stress": {"[1 1 0], [0 1 -1]": {"HSE06": -9, "DD-r²SCAN": -6, "r²SCAN": -4, "HSEsol": -1}, "[1 -1 0], [0 1 1]": {"HSE06": -3, "DD-r²SCAN": 0, "r²SCAN": 2, "HSEsol": 4}, "[1 0 -1]": {"HSE06": 1, "DD-r²SCAN": 3, "r²SCAN": 5, "HSEsol": 7}, "[1 0 1]": {"HSE06": -2, "DD-r²SCAN": 2, "r²SCAN": 4, "HSEsol": 6}}}}], "levels": [{"transition": "(-1/-2)", "above_the_valence_band_eV": {"HSE06": 1.58, "DD-r²SCAN": 1.59, "HSEsol": 1.49}, "growth_of_its_distance_from_the_valence_band_meV_per_GPa": {"HSE06": -29, "DD-r²SCAN": -16, "HSEsol": -27}, "growth_of_its_distance_from_the_conduction_band_meV_per_GPa": {"HSE06": 92, "DD-r²SCAN": 78, "HSEsol": 85}}, {"transition": "(-2/-3)", "above_the_valence_band_eV": {"HSE06": 1.89, "DD-r²SCAN": 2.14, "r²SCAN": 1.54, "HSEsol": 1.85}, "growth_of_its_distance_from_the_valence_band_meV_per_GPa": {"HSE06": 11, "DD-r²SCAN": 9, "r²SCAN": 10, "HSEsol": 8}, "growth_of_its_distance_from_the_conduction_band_meV_per_GPa": {"HSE06": 52, "DD-r²SCAN": 52, "r²SCAN": 48, "HSEsol": 50}}], "agreement_of_the_methods": "Each of the defect's volumes and slopes has 3 to 4 methods. Of the 22 that aren't close to zero, they differ on the sign of 4 (the volume of the charge -2, the volume of the charge -3, the biaxial slope for the charge -3 on (0 0 1) and the biaxial slope for the charge -3 on (0 1 0)), and their range is a median 38% of the largest size. They agree on the order of the charges' volumes.", "series_in_HSE06": {"hydrostatic_pressure": {"volume_change_%": [-1.5, 0.0, 1.5], "pressure_GPa": [1.16, 0.0, -1.09], "band_gap_eV": [3.355, 3.284, 3.213], "charge_-1": {"change_in_formation_energy_meV": [22, 0, -43], "mean_distance_from_Ag_to_its_3_nearest_S_Å": [2.452, 2.453, 2.458], "mean_distance_from_an_empty_site_of_Zn_to_its_neighbours_Å": [2.048, 2.081, 2.116]}, "charge_-2": {"change_in_formation_energy_meV": [-10, 0, -10], "mean_distance_from_Ag_to_its_4_nearest_S_Å": [2.474, 2.484, 2.495], "mean_distance_from_an_empty_site_of_Zn_to_its_neighbours_Å": [2.249, 2.295, 2.343]}, "charge_-3": {"change_in_formation_energy_meV": [0, 0, -20], "mean_distance_from_Ag_to_its_4_nearest_S_Å": [2.511, 2.523, 2.536], "mean_distance_from_an_empty_site_of_Zn_to_its_neighbours_Å": [2.222, 2.263, 2.305]}, "(-1/-2)_above_the_valence_band_eV": [1.545, 1.576, 1.609], "(-2/-3)_above_the_valence_band_eV": [1.904, 1.894, 1.884]}, "biaxial_strain_on_(0 0 1)_unless_another_is_named": {"strain_%": [-2.0, -1.0, 0.0, 1.0, 2.0], "stress_GPa": [-1.97, -0.95, 0.0, 0.9, 1.75], "volume_change_per_unit_strain": 0.82, "band_gap_eV": [3.3, 3.295, 3.284, 3.194, 3.108], "rise_of_the_valence_top_beyond_its_mean_slope_meV": [58, 27, 0, 50, 95], "what_spin–orbit_coupling_would_add_to_that_rise_meV": [-1, -1, 0, -14, -19], "charge_-1": {"plane": ["(0 1 0)", "(0 1 0)", null, "(0 0 1)", "(0 0 1)"], "change_in_formation_energy_meV": [-200, -86, 0, -108, -225], "mean_distance_from_Ag_to_its_3_nearest_S_Å": [2.503, 2.455, 2.453, 2.456, 2.46], "mean_distance_from_an_empty_site_of_Zn_to_its_neighbours_Å": [2.075, 2.075, 2.081, 2.107, 2.133]}, "charge_-2": {"plane": ["(0 1 0)", "(0 1 0)", null, "(0 0 1)", "(0 0 1)"], "change_in_formation_energy_meV": [-203, -88, 0, -120, -246], "mean_distance_from_Ag_to_its_4_nearest_S_Å": [2.479, 2.48, 2.484, 2.491, 2.497], "mean_distance_from_an_empty_site_of_Zn_to_its_neighbours_Å": [2.24, 2.269, 2.295, 2.322, 2.349]}, "charge_-3": {"plane": ["(0 1 0)", "(0 1 0)", null, "(0 0 1)", "(0 0 1)"], "change_in_formation_energy_meV": [-206, -92, 0, -166, -337], "mean_distance_from_Ag_to_its_4_nearest_S_Å": [2.51, 2.517, 2.523, 2.531, 2.538], "mean_distance_from_an_empty_site_of_Zn_to_its_neighbours_Å": [2.23, 2.245, 2.263, 2.29, 2.314]}, "(-1/-2)_above_the_valence_band_eV": [1.572, 1.574, 1.576, 1.565, 1.555], "(-2/-3)_above_the_valence_band_eV": [1.892, 1.89, 1.894, 1.848, 1.803]}, "uniaxial_stress_along_[1 1 0]_unless_another_is_named": {"strain_%": [-1.0, 0.0, 1.0], "stress_GPa": [-0.96, 0.0, 0.93], "volume_change_per_unit_strain": 0.42, "band_gap_eV": [3.26, 3.284, 3.237], "rise_of_the_valence_top_beyond_its_mean_slope_meV": [42, 0, 25], "what_spin–orbit_coupling_would_add_to_that_rise_meV": [-13, 0, -5], "charge_-1": {"direction": ["[1 0 1]", null, "[1 1 0]"], "change_in_formation_energy_meV": [-112, 0, -68], "mean_distance_from_Ag_to_its_3_nearest_S_Å": [2.457, 2.453, 2.457], "mean_distance_from_an_empty_site_of_Zn_to_its_neighbours_Å": [2.085, 2.081, 2.094]}, "charge_-2": {"direction": ["[1 0 1]", null, "[1 0 -1]"], "change_in_formation_energy_meV": [-122, 0, -64], "mean_distance_from_Ag_to_its_4_nearest_S_Å": [2.483, 2.484, 2.488], "mean_distance_from_an_empty_site_of_Zn_to_its_neighbours_Å": [2.28, 2.295, 2.308]}, "charge_-3": {"direction": ["[1 0 -1]", null, "[1 1 0]"], "change_in_formation_energy_meV": [-132, 0, -87], "mean_distance_from_Ag_to_its_4_nearest_S_Å": [2.52, 2.523, 2.528], "mean_distance_from_an_empty_site_of_Zn_to_its_neighbours_Å": [2.257, 2.263, 2.276]}, "(-1/-2)_above_the_valence_band_eV": [1.565, 1.576, 1.58], "(-2/-3)_above_the_valence_band_eV": [1.885, 1.894, 1.871]}}, "run_times": ["r²SCAN relaxation and search for lower states of the perfect supercell, in the DFT code (256 atoms): 191 s on 32 vCPUs (AMD EPYC).", "r²SCAN relaxation, in the DFT code, 9 runs (255 atoms): 152 to 1,122 s each on 16 vCPUs (AMD EPYC 9755, Intel Xeon 6975P-C, Intel Xeon Platinum 8124M).", "HSE06 relaxation and search for lower states of the perfect supercell, in the DFT code (256 atoms): 50 s on one H200.", "HSE06 relaxation and search for lower states, in the DFT code, 3 runs (255 atoms): 62 to 77 s each on one H100.", "HSE06 relaxations and searches for lower states under strain of the perfect supercell, in the DFT code, 6 runs (256 atoms): 87 to 180 s each on one H200.", "HSE06 relaxations and searches for lower states under strain, in the DFT code, 3 runs (255 atoms): 435 to 507 s each on one H100.", "DD-r²SCAN relaxation and search for lower states of the perfect supercell, in the DFT code (256 atoms): 86 s on one H200.", "DD-r²SCAN relaxation and search for lower states, in the DFT code, 3 runs (255 atoms): 89 to 138 s each on one H100.", "r²SCAN relaxation and search for lower states, in the DFT code, 3 runs (255 atoms): 400 to 569 s each on 32 vCPUs (AMD EPYC 9755).", "HSEsol relaxation and search for lower states of the perfect supercell, in the DFT code (256 atoms): 87 s on one H200.", "HSEsol relaxation and search for lower states, in the DFT code, 3 runs (255 atoms): 120 to 124 s each on one H100."]}